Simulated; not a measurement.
{"material": "P6₃/mmc Ru(0001) on Fm-3m CaF₂(111)", "family": "metals on semiconductors and insulators", "design": {"substrate": "CaF2", "film": "Ru", "fit": 1}, "method": "One abrupt interface between two stoichiometric slabs in vacuum, at 0 K, with the film strained to the substrate. Indices are on the axes of each space group's standard setting. Each crystal was relaxed beforehand in r²SCAN+rVV10 in VASP. The learned potential PET-MAD ranked its faces and endings, and with D3 chose the arrangement, and but for magnetic metals and some other magnets set the film's thinning and inner displacements and each slab's far face, which DFT holds as they are. r²SCAN+rVV10 in our DFT code (PAW, 480 eV, dipole correction) relaxed up to 6 Å on each side of the interface, and the same atoms of each slab alone, for up to three pairs of endings. The values are those of the pair with the highest work of separation less the cost of its two cuts, which is the potential's less what the bare slabs gain in DFT. Band edges are those of the unstrained bulk crystals in HSE06, plus any spin–orbit shift from r²SCAN in VASP, lined up by the atoms' potentials in each slab's middle, and followed to the interface along any field there.", "check_against_measurements": {"summary": "The barriers were compared with published measurements on 249 pairs, whatever face was measured and with a pair's two barriers related by its measured gap, and were 0.45 eV off for electrons and 0.53 for holes (root mean square), with the largest misses on wide gaps. Their differences between two substrates under one metal beat predicting none, though for electrons only narrowly without the gaps of over 5 eV, but those between two metals on one substrate didn't: they were 0.44 eV off against 0.38, though 70% of those measured at 0.2 eV or more had the right sign. The works were compared with those of 62 pairs, mostly from liquid drops on ceramics or glass and then raised by 28% (the median by which the solid metals' calculated surface energies exceed their liquids' measured surface tensions), and were 0.76 J/m² too high on average, most of all on nitrides, SiC and diamond, and their differences were worse than predicting none (1.04 against 0.54 J/m²). The dipole is unchecked. Where two metals' barriers were calculated to differ by 0.65 eV or more, the measured difference was typically a third of that, so a ranking of metals is the calculation's, and may not hold in real contacts. The 25 electron barriers that were calculated at 0.6 eV or less, with 1.5 eV or more for holes, were 0.5 eV too low on average. About a fifth of the library was added after this comparison: most of its magnets, ordered alloys and semimetals, every crystal of over 24 atoms, and those with Pr, Nd or a noble gas. Eleven electron barriers with those metals, seven of them Cr's, were then 0.77 eV off, or 0.43 without Cr on BN, which was 2.2 eV too low. Three more were stopped unfinished.", "properties": {"electron barrier": {"bar": "missed, with an error in a change of substrate of 0.63 eV, against a bar of 0.40 and 1.31 for predicting no change", "least_change_taken_as_resolved": "0.65 eV"}, "hole barrier": {"bar": "missed, with an error in a change of substrate of 0.80 eV, against a bar of 0.40 and 1.71 for predicting no change", "least_change_taken_as_resolved": "0.8 eV"}}, "failed": {"a barrier's change between two metals on one substrate": "an error of 0.44 eV, against a bar of 0.40 and 0.38 for predicting no change", "work of separation": "an error in a change of 1.04 J/m², against a bar of 0.45 and 0.54 for predicting no change"}}, "known_limit": "Against measurements of liquid metals on crystals with a gap, this method's works of separation did worse than predicting no change. They are those of ideal, clean faces, and can be many times the measured ones, above all on diamond, SiC and nitrides. Our DFT code often warns that a k-mesh, which is shifted off Γ, lacks the crystal's symmetry. For 107 bulk crystals with that warning, the HSE06 gaps were within 0.1 eV of VASP's. Its effect on the slabs is untested.", "warnings": ["Nothing tests how far the two crystals would react in time, or whether this interface could be grown. Other faces, endings or oxygen contents can give very different values."], "substrate": {"formula": "CaF2", "space_group": "Fm-3m", "lattice_lengths_A": [5.427, 5.427, 5.427], "face": "(111)", "cells_in_the_ending": 1, "outer_planes_before_relaxing": "F, Ca at 0.8 Å, F at 1.6 Å", "on_the_relaxed_bare_face": "each element's outermost atom lies at a depth of 0.0 Å for F and 0.8 Å for Ca", "hse06_gap_eV": 9.49, "r2scan_rvv10_gap_without_spin_orbit_coupling_eV": 7.94, "spin_orbit_coupling_included": false, "bare_ionisation_energy_eV": 9.67, "bare_electron_affinity_eV": 0.18}, "film": {"formula": "Ru", "space_group": "P6_3/mmc", "lattice_lengths_A": [2.699, 2.699, 4.267], "face": "(0001)", "cells_in_the_ending": 1, "outer_planes_before_relaxing": "Ru, Ru at 2.1 Å", "note": "The lattice lengths are the unstrained crystal's, and the bare levels the strained film's.", "bare_work_function_eV": 4.95}, "fit": "13 cells of Ru(0001) on 7 of CaF₂(111), with [52-70] along [2-31], in 89.3 Å² and 204 atoms; the film is strained by +4.3% and +4.3% in the plane and −2.0% along its normal", "values": {"electron_barrier_eV": 3.38, "hole_barrier_eV": 6.12, "work_of_separation_J_per_m2": 0.58, "shortest_distance_across_A": 2.26, "interface_dipole_eV": 1.4}, "standard_errors": {}, "definitions": {"electron_barrier_eV": "The substrate's conduction edge less the Fermi level.", "hole_barrier_eV": "The Fermi level less the substrate's valence edge.", "work_of_separation_J_per_m2": "The energy to part the interface into two relaxed slabs, with the film still strained.", "shortest_distance_across_A": "The shortest distance between an atom of the substrate and one of the film.", "interface_dipole_eV": "How far joining raises the film's levels against the substrate's, from where a common vacuum level puts them."}, "search": ["the learned potential PET-MAD, with D3's dispersion, relaxed 32 placings, and has a work of separation of 0.81 J/m² for this one", "CaF₂ ends, before relaxing and in one cell of its face, in F, Ca at 0.8 Å, F at 1.6 Å", "Ru ends, before relaxing and in one cell of its face, in Ru, Ru at 2.1 Å"], "other_endings": [], "bonding": "shortest distance across 2.26 Å (Ru–F, the film's atom first); contacts within 1.17 times their covalent radii and 0.7 Å of both atoms' shortest: Ru–F 1.1 per nm² at 2.26 Å, Ru–Ca 6.7 per nm² at 3.27–3.53 Å", "structure": {"cell_A": [[-1.919, 9.97, 0.0], [-7.675, -6.647, 0.0], [0.0, 0.0, 43.2]], "symbols": "F Ca F F Ca F F Ca F F Ca F F Ca F F Ca F F Ca F F Ca F F Ca F F Ca F F Ca F F Ca F F Ca F F Ca F F Ca F F Ca F F Ca F F Ca F F Ca F F Ca F F Ca F F Ca F F Ca F F Ca F F Ca F F Ca F F Ca F F Ca F F Ca F F Ca F F Ca F F Ca F F Ca F F Ca F F Ca F F Ca F F Ca F F Ca F F Ca F F Ca F F Ca F F Ca F Ru Ru Ru Ru Ru Ru Ru Ru Ru Ru Ru Ru Ru Ru Ru Ru Ru Ru Ru Ru Ru Ru Ru Ru Ru Ru Ru Ru Ru Ru Ru Ru Ru Ru Ru Ru Ru Ru Ru Ru Ru Ru Ru Ru Ru Ru Ru Ru Ru Ru Ru Ru Ru Ru Ru Ru Ru Ru Ru Ru Ru Ru Ru Ru Ru Ru Ru Ru Ru Ru Ru Ru Ru Ru Ru Ru Ru Ru", "substrate_atoms": 126, "positions_from_the_learned_potential_A": [[-5.75, -3.32, 6.68], [-3.84, -2.22, 7.49], [-5.75, -1.11, 8.28], [-3.84, -2.22, 9.83], [-5.76, -1.11, 10.61], [-5.76, -3.32, 11.4], [-5.76, -1.11, 12.97], [-5.76, -3.32, 13.75], [-3.84, -2.22, 14.54], [-5.76, -3.32, 16.1], [-3.84, -2.22, 16.89], [-5.76, -1.11, 17.67], [-3.84, -2.22, 19.27], [-5.77, -1.11, 20.0], [-5.73, -3.31, 20.87], [-5.8, -1.1, 22.46], [-5.77, -3.33, 23.17], [-3.79, -2.08, 23.99], [-7.67, 0.0, 6.68], [-5.75, 1.11, 7.49], [-7.67, 2.22, 8.28], [-5.76, 1.11, 9.83], [-7.68, 2.21, 10.61], [-7.67, -0.0, 11.4], [-7.67, 2.22, 12.97], [-7.67, -0.0, 13.75], [-5.76, 1.11, 14.54], [-7.67, -0.0, 16.1], [-5.76, 1.11, 16.89], [-7.67, 2.22, 17.67], [-5.77, 1.11, 19.28], [-7.67, 2.21, 20.0], [-7.68, 0.0, 20.88], [-7.66, 2.18, 22.46], [-7.68, 0.0, 23.21], [-5.59, 1.17, 23.98], [-3.83, 0.0, 6.68], [-1.92, 1.11, 7.49], [-3.83, 2.22, 8.28], [-1.92, 1.11, 9.83], [-3.84, 2.21, 10.61], [-3.84, -0.0, 11.4], [-3.84, 2.22, 12.97], [-3.84, -0.0, 13.75], [-1.92, 1.11, 14.54], [-3.84, -0.0, 16.1], [-1.92, 1.11, 16.89], [-3.84, 2.22, 17.67], [-1.92, 1.11, 19.28], [-3.84, 2.23, 19.98], [-3.87, -0.01, 20.81], [-3.82, 2.23, 22.33], [-3.83, 0.03, 23.09], [-1.92, 1.11, 23.91], [-5.75, 3.33, 6.68], [-3.84, 4.43, 7.49], [-5.75, 5.54, 8.28], [-3.84, 4.43, 9.83], [-5.76, 5.54, 10.61], [-5.76, 3.32, 11.4], [-5.76, 5.54, 12.97], [-5.76, 3.32, 13.75], [-3.84, 4.43, 14.54], [-5.76, 3.32, 16.1], [-3.84, 4.43, 16.89], [-5.76, 5.54, 17.67], [-3.85, 4.44, 19.27], [-5.76, 5.54, 20.0], [-5.78, 3.34, 20.87], [-5.76, 5.54, 22.51], [-5.74, 3.32, 23.16], [-3.75, 4.32, 23.99], [-9.59, 3.33, 6.68], [-7.67, 4.43, 7.49], [-7.67, -4.43, 8.28], [-7.67, 4.43, 9.83], [-7.68, -4.43, 10.61], [-1.92, 9.97, 11.4], [-7.67, -4.43, 12.97], [0.0, 0.0, 13.75], [-7.67, 4.43, 14.54], [0.0, 0.0, 16.1], [-7.67, 4.43, 16.89], [-7.67, -4.43, 17.67], [-7.67, 4.44, 19.27], [-7.67, -4.43, 19.98], [-9.57, 3.3, 20.81], [-7.67, -4.45, 22.33], [-0.03, 0.0, 23.09], [-7.81, 4.41, 23.99], [-1.91, 3.33, 6.68], [-7.67, -2.22, 7.49], [-1.91, 5.54, 8.28], [-7.67, -2.22, 9.83], [-1.92, 5.54, 10.61], [-1.92, 3.32, 11.4], [-1.92, 5.54, 12.97], [-1.92, 3.32, 13.75], [-7.67, -2.22, 14.54], [-1.92, 3.32, 16.1], [-7.67, -2.22, 16.89], [-1.92, 5.54, 17.67], [-7.66, -2.21, 19.28], [-1.92, 5.55, 20.0], [-1.91, 3.35, 20.81], [-1.9, 5.57, 22.46], [-1.9, 3.3, 23.09], [-7.7, -2.39, 23.98], [-3.83, 6.65, 6.68], [-1.92, 7.75, 7.49], [-1.91, -1.11, 8.28], [-1.92, 7.75, 9.83], [-1.92, -1.11, 10.61], [-3.84, 6.64, 11.4], [-1.92, -1.11, 12.97], [-3.84, 6.65, 13.75], [-1.92, 7.75, 14.54], [-3.84, 6.65, 16.1], [-1.92, 7.75, 16.89], [-1.92, -1.11, 17.67], [-1.92, 7.74, 19.27], [-1.93, -1.12, 19.98], [-3.85, 6.62, 20.87], [-1.94, -1.1, 22.33], [-3.84, 6.66, 23.17], [-2.06, 7.87, 23.98], [-6.65, -4.17, 36.52], [-6.8, -5.78, 34.52], [-6.65, -4.17, 32.41], [-6.83, -5.78, 30.35], [-6.71, -4.18, 28.22], [-6.7, -5.78, 26.17], [-7.39, 3.25, 36.52], [-7.54, 1.63, 34.52], [-7.39, 3.25, 32.41], [-7.54, 1.63, 30.36], [-7.43, 3.26, 28.28], [-7.55, 1.6, 26.31], [-5.77, 5.55, 36.52], [-5.91, 3.93, 34.52], [-5.77, 5.55, 32.41], [-5.9, 3.9, 30.35], [-5.77, 5.55, 28.34], [-5.92, 3.96, 26.34], [-6.21, 0.69, 36.52], [-6.36, -0.93, 34.52], [-6.21, 0.69, 32.41], [-6.35, -0.93, 30.36], [-6.18, 0.7, 28.28], [-6.38, -0.91, 26.31], [-4.59, 2.99, 36.52], [-4.73, 1.37, 34.52], [-4.59, 2.99, 32.41], [-4.71, 1.37, 30.35], [-4.54, 2.95, 28.22], [-4.84, 1.36, 26.17], [-2.96, 5.29, 36.52], [-3.11, 3.67, 34.52], [-2.96, 5.29, 32.41], [-3.1, 3.64, 30.35], [-2.95, 5.25, 28.28], [-3.18, 3.76, 26.16], [-5.03, -1.87, 36.52], [-5.18, -3.48, 34.52], [-5.03, -1.87, 32.41], [-5.21, -3.48, 30.35], [-5.0, -1.84, 28.28], [-5.15, -3.5, 26.34], [-3.41, 0.44, 36.52], [-3.55, -1.18, 34.52], [-3.4, 0.44, 32.41], [-3.53, -1.16, 30.35], [-3.4, 0.43, 28.13], [-3.6, -1.29, 26.17], [-1.78, 2.74, 36.52], [-1.93, 1.12, 34.52], [-1.78, 2.74, 32.41], [-1.93, 1.12, 30.32], [-1.79, 2.73, 28.13], [-1.93, 1.12, 26.1], [-7.83, -1.61, 36.52], [-7.98, -3.23, 34.52], [-7.83, -1.61, 32.41], [-8.0, -3.25, 30.35], [-7.84, -1.64, 28.28], [-7.94, -3.14, 26.17], [-4.14, 7.85, 36.52], [-4.29, 6.23, 34.52], [-4.14, 7.85, 32.41], [-4.27, 6.25, 30.35], [-4.13, 7.9, 28.22], [-4.32, 6.21, 26.34], [-0.6, 0.18, 36.52], [-2.67, 8.53, 34.52], [-0.6, 0.18, 32.41], [-2.68, 8.55, 30.35], [-0.6, 0.18, 28.14], [-2.61, 8.45, 26.17], [-9.01, 0.95, 36.52], [-1.49, 5.98, 34.52], [-9.01, 0.95, 32.41], [-1.49, 5.97, 30.36], [-9.04, 0.96, 28.28], [-1.46, 5.98, 26.31]], "relaxed_positions_A": [[-5.75, -3.32, 6.68], [-3.84, -2.22, 7.49], [-5.75, -1.11, 8.28], [-3.84, -2.22, 9.83], [-5.76, -1.11, 10.61], [-5.76, -3.32, 11.4], [-5.76, -1.11, 12.97], [-5.76, -3.32, 13.75], [-3.84, -2.22, 14.54], [-5.76, -3.32, 16.1], [-3.84, -2.22, 16.89], [-5.76, -1.11, 17.67], [-3.84, -2.22, 19.23], [-5.77, -1.11, 20.02], [-5.74, -3.32, 20.82], [-5.8, -1.09, 22.38], [-5.76, -3.33, 23.17], [-3.81, -2.1, 23.87], [-7.67, 0.0, 6.68], [-5.75, 1.11, 7.49], [-7.67, 2.22, 8.28], [-5.76, 1.11, 9.83], [-7.68, 2.21, 10.61], [-7.67, -0.0, 11.4], [-7.67, 2.22, 12.97], [-7.67, 0.0, 13.75], [-5.76, 1.11, 14.54], [-7.67, 0.0, 16.1], [-5.76, 1.11, 16.89], [-7.67, 2.22, 17.67], [-5.76, 1.11, 19.23], [-7.67, 2.21, 20.02], [-7.68, -0.0, 20.81], [-7.66, 2.18, 22.38], [-7.68, -0.0, 23.19], [-5.61, 1.16, 23.93], [-3.83, 0.0, 6.68], [-1.92, 1.11, 7.49], [-3.83, 2.22, 8.28], [-1.92, 1.11, 9.83], [-3.84, 2.21, 10.61], [-3.84, -0.0, 11.4], [-3.84, 2.22, 12.97], [-3.84, 0.0, 13.75], [-1.92, 1.11, 14.54], [-3.84, 0.0, 16.1], [-1.92, 1.11, 16.89], [-3.84, 2.22, 17.67], [-1.92, 1.11, 19.24], [-3.84, 2.22, 20.0], [-3.86, -0.01, 20.77], [-3.81, 2.21, 22.3], [-3.83, 0.02, 23.09], [-1.92, 1.11, 23.93], [-5.75, 3.33, 6.68], [-3.84, 4.43, 7.49], [-5.75, 5.54, 8.28], [-3.84, 4.43, 9.83], [-5.76, 5.54, 10.61], [-5.76, 3.32, 11.4], [-5.76, 5.54, 12.97], [-5.76, 3.32, 13.75], [-3.84, 4.43, 14.54], [-5.76, 3.32, 16.1], [-3.84, 4.43, 16.89], [-5.76, 5.54, 17.67], [-3.85, 4.44, 19.23], [-5.76, 5.54, 20.03], [-5.77, 3.33, 20.82], [-5.75, 5.53, 22.41], [-5.75, 3.33, 23.17], [-3.75, 4.33, 23.91], [-9.59, 3.33, 6.68], [-7.67, 4.43, 7.49], [-7.67, -4.43, 8.28], [-7.67, 4.43, 9.83], [-7.68, -4.43, 10.61], [-1.92, 9.97, 11.4], [-7.67, -4.43, 12.97], [0.0, 0.0, 13.75], [-7.67, 4.43, 14.54], [0.0, 0.0, 16.1], [-7.67, 4.43, 16.89], [-7.67, -4.43, 17.67], [-7.67, 4.43, 19.23], [-7.67, -4.43, 20.0], [-9.58, 3.31, 20.77], [-7.69, -4.46, 22.3], [-0.02, -0.0, 23.09], [-7.8, 4.4, 23.89], [-1.91, 3.33, 6.68], [-7.67, -2.22, 7.49], [-1.91, 5.54, 8.28], [-7.67, -2.22, 9.83], [-1.92, 5.54, 10.61], [-1.92, 3.32, 11.4], [-1.92, 5.54, 12.97], [-1.92, 3.32, 13.75], [-7.67, -2.22, 14.54], [-1.92, 3.32, 16.1], [-7.67, -2.22, 16.89], [-1.92, 5.54, 17.67], [-7.67, -2.21, 19.23], [-1.92, 5.55, 20.02], [-1.91, 3.35, 20.77], [-1.9, 5.57, 22.38], [-1.9, 3.3, 23.09], [-7.7, -2.36, 23.91], [-3.83, 6.65, 6.68], [-1.92, 7.75, 7.49], [-1.91, -1.11, 8.28], [-1.92, 7.75, 9.83], [-1.92, -1.11, 10.61], [-3.84, 6.64, 11.4], [-1.92, -1.11, 12.97], [-3.84, 6.65, 13.75], [-1.92, 7.75, 14.54], [-3.84, 6.65, 16.1], [-1.92, 7.75, 16.89], [-1.92, -1.11, 17.67], [-1.92, 7.75, 19.23], [-1.92, -1.11, 20.0], [-3.84, 6.64, 20.82], [-1.93, -1.08, 22.3], [-3.85, 6.65, 23.17], [-2.03, 7.85, 23.91], [-6.65, -4.17, 36.55], [-6.79, -5.79, 34.56], [-6.65, -4.17, 32.45], [-6.83, -5.79, 30.36], [-6.67, -4.17, 28.27], [-6.71, -5.77, 26.26], [-7.38, 3.24, 36.55], [-7.53, 1.62, 34.56], [-7.38, 3.24, 32.45], [-7.54, 1.62, 30.38], [-7.4, 3.25, 28.32], [-7.54, 1.57, 26.35], [-5.76, 5.54, 36.55], [-5.91, 3.93, 34.56], [-5.76, 5.54, 32.45], [-5.91, 3.89, 30.38], [-5.76, 5.55, 28.38], [-5.92, 3.98, 26.38], [-6.2, 0.69, 36.55], [-6.35, -0.93, 34.56], [-6.2, 0.69, 32.45], [-6.36, -0.94, 30.37], [-6.2, 0.7, 28.3], [-6.4, -0.9, 26.35], [-4.58, 2.99, 36.55], [-4.73, 1.37, 34.56], [-4.58, 2.99, 32.45], [-4.71, 1.35, 30.36], [-4.57, 2.97, 28.27], [-4.81, 1.38, 26.26], [-2.96, 5.29, 36.55], [-3.1, 3.67, 34.56], [-2.96, 5.29, 32.45], [-3.1, 3.64, 30.36], [-2.95, 5.27, 28.31], [-3.18, 3.75, 26.25], [-5.02, -1.87, 36.55], [-5.17, -3.49, 34.56], [-5.02, -1.87, 32.45], [-5.21, -3.49, 30.38], [-5.01, -1.86, 28.32], [-5.14, -3.5, 26.38], [-3.4, 0.43, 36.55], [-3.55, -1.19, 34.56], [-3.4, 0.43, 32.45], [-3.54, -1.18, 30.36], [-3.39, 0.43, 28.21], [-3.59, -1.27, 26.26], [-1.78, 2.73, 36.55], [-1.92, 1.11, 34.56], [-1.78, 2.73, 32.45], [-1.93, 1.1, 30.33], [-1.79, 2.73, 28.2], [-1.93, 1.11, 26.19], [-7.83, -1.61, 36.55], [-7.98, -3.23, 34.56], [-7.83, -1.61, 32.45], [-8.0, -3.26, 30.36], [-7.83, -1.62, 28.29], [-7.92, -3.17, 26.26], [-4.14, 7.84, 36.55], [-4.29, 6.23, 34.56], [-4.14, 7.84, 32.45], [-4.27, 6.23, 30.38], [-4.13, 7.86, 28.28], [-4.33, 6.2, 26.37], [-0.6, 0.18, 36.55], [-2.66, 8.53, 34.56], [-0.59, 0.18, 32.45], [-2.67, 8.54, 30.36], [-0.59, 0.18, 28.2], [-2.63, 8.45, 26.26], [-9.01, 0.94, 36.55], [-1.48, 5.97, 34.56], [-9.01, 0.94, 32.45], [-1.49, 5.96, 30.37], [-9.02, 0.95, 28.3], [-1.43, 6.0, 26.34]], "largest_force_eV_per_A": 0.032}, "run_times": ["structure search with the learned potential PET-MAD and D3 (204 atoms): 301 s on 16 vCPUs (AMD EPYC).", "r²SCAN+rVV10 potentials and edges of a bulk crystal in our DFT code (3 atoms): 9 s on 16 vCPUs (Intel Xeon).", "HSE06 band edges of a bulk crystal in our DFT code (3 atoms): 5 s on 16 vCPUs (Intel Xeon).", "r²SCAN+rVV10 relaxation of a slab in our DFT code, 3 runs (78 to 204 atoms): 52 to 953 s each on 16 vCPUs (AMD EPYC).", "r²SCAN+rVV10 single point of a slab in our DFT code (204 atoms): 264 s on 60 vCPUs (AMD EPYC).", "r²SCAN+rVV10 single point of a slab in our DFT code, 2 runs (78 to 126 atoms): 47 to 261 s each on 16 vCPUs (AMD EPYC)."]}